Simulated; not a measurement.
{"material": "C2/m TaAs₂(20-1) on P-1 HfZrO₄(101) [baddeleyite (-101)]", "family": "metals on semiconductors and insulators", "design": {"substrate": "HfZrO4", "film": "TaAs2", "fit": 1}, "method": "One abrupt interface between two stoichiometric slabs in vacuum, at 0 K, with the film strained to the substrate. Indices are on the axes of each space group's standard setting. Each crystal was relaxed beforehand in r²SCAN+rVV10 in VASP. The learned potential PET-MAD ranked its faces and endings, and with D3 chose the arrangement, and but for magnetic metals and some other magnets set the film's thinning and inner displacements and each slab's far face, which DFT holds as they are. r²SCAN+rVV10 in our DFT code (PAW, 480 eV, dipole correction) relaxed up to 6 Å on each side of the interface, and the same atoms of each slab alone, for up to three pairs of endings. The values are those of the pair with the highest work of separation less the cost of its two cuts, which is the potential's less what the bare slabs gain in DFT. Band edges are those of the unstrained bulk crystals in HSE06, plus any spin–orbit shift from r²SCAN in VASP, lined up by the atoms' potentials in each slab's middle, and followed to the interface along any field there.", "check_against_measurements": {"summary": "The barriers were compared with published measurements on 249 pairs, whatever face was measured and with a pair's two barriers related by its measured gap, and were 0.45 eV off for electrons and 0.53 for holes (root mean square), with the largest misses on wide gaps. Their differences between two substrates under one metal beat predicting none, though for electrons only narrowly without the gaps of over 5 eV, but those between two metals on one substrate didn't: they were 0.44 eV off against 0.38, though 70% of those measured at 0.2 eV or more had the right sign. The works were compared with those of 62 pairs, mostly from liquid drops on ceramics or glass and then raised by 28% (the median by which the solid metals' calculated surface energies exceed their liquids' measured surface tensions), and were 0.76 J/m² too high on average, most of all on nitrides, SiC and diamond, and their differences were worse than predicting none (1.04 against 0.54 J/m²). The dipole is unchecked. Where two metals' barriers were calculated to differ by 0.65 eV or more, the measured difference was typically a third of that, so a ranking of metals is the calculation's, and may not hold in real contacts. The 25 electron barriers that were calculated at 0.6 eV or less, with 1.5 eV or more for holes, were 0.5 eV too low on average. About a fifth of the library was added after this comparison: most of its magnets, ordered alloys and semimetals, every crystal of over 24 atoms, and those with Pr, Nd or a noble gas. Eleven electron barriers with those metals, seven of them Cr's, were then 0.77 eV off, or 0.43 without Cr on BN, which was 2.2 eV too low. Three more were stopped unfinished.", "properties": {"electron barrier": {"bar": "missed, with an error in a change of substrate of 0.63 eV, against a bar of 0.40 and 1.31 for predicting no change", "least_change_taken_as_resolved": "0.65 eV"}, "hole barrier": {"bar": "missed, with an error in a change of substrate of 0.80 eV, against a bar of 0.40 and 1.71 for predicting no change", "least_change_taken_as_resolved": "0.8 eV"}}, "failed": {"a barrier's change between two metals on one substrate": "an error of 0.44 eV, against a bar of 0.40 and 0.38 for predicting no change", "work of separation": "an error in a change of 1.04 J/m², against a bar of 0.45 and 0.54 for predicting no change"}}, "known_limit": "Against measurements of liquid metals on crystals with a gap, this method's works of separation did worse than predicting no change. They are those of ideal, clean faces, and can be many times the measured ones, above all on diamond, SiC and nitrides.", "warnings": ["Under this face, HfZrO₄'s ordered cell has planes with unlike shares of Hf and Zr, where a random alloy's are alike. So its bare levels and the values belong to this ordering and ending, and needn't be the alloy's.", "HfZrO₄ is a small ordered cell, which stands for a crystal whose mixed atoms are usually disordered. Its gap and band edges may differ from a random one's by a few tenths of an eV.", "Nothing tests how far the two crystals would react in time, or whether this interface could be grown. Other faces, endings or oxygen contents can give very different values."], "caution": "Some of these results are doubtful; see the notes after them.", "substrate": {"formula": "HfZrO4", "space_group": "P-1", "lattice_lengths_A": [5.118, 5.194, 5.295], "face": "(101)", "cells_in_the_ending": 1, "outer_planes_before_relaxing": "O, HfO at 0.7 Å, HfO at 1.1 Å, O₂ at 1.9 Å (the cut goes through a plane of O₂, and leaves it partly filled, with O)", "on_the_relaxed_bare_face": "each element's outermost atom lies at a depth of 0.0 Å for O, 0.9 Å for Hf and 2.6 Å for Zr", "hse06_gap_eV": 5.37, "r2scan_rvv10_gap_without_spin_orbit_coupling_eV": 4.29, "spin_orbit_coupling_included": true, "bare_ionisation_energy_eV": 7.57, "bare_electron_affinity_eV": 2.21}, "film": {"formula": "TaAs2", "space_group": "C2/m", "lattice_lengths_A": [9.348, 3.406, 7.78], "face": "(20-1)", "cells_in_the_ending": 1, "outer_planes_before_relaxing": "As₂, Ta at 0.8 Å, Ta at 1.9 Å, As₂ at 2.6 Å", "on_the_relaxed_bare_face": "each element's outermost atom lies at a depth of 0.0 Å for As and 0.8 Å for Ta", "note": "The lattice lengths are the unstrained crystal's, and the bare levels the strained film's.", "bare_work_function_eV": 5.17}, "fit": "3 cells of TaAs₂(20-1) on 2 of HfZrO₄(101), with [1-32] along [11-1], in 70.0 Å² and 174 atoms; the film is strained by +1.7% and −0.9% in the plane and +0.0% along its normal", "values": {"electron_barrier_eV": 2.17, "hole_barrier_eV": 3.2, "work_of_separation_J_per_m2": 1.31, "shortest_distance_across_A": 2.04, "interface_dipole_eV": 0.8}, "standard_errors": {"work_of_separation_J_per_m2": 0.03, "electron_barrier_eV": 0.07, "hole_barrier_eV": 0.07, "interface_dipole_eV": 0.01}, "definitions": {"electron_barrier_eV": "The substrate's conduction edge less the Fermi level.", "hole_barrier_eV": "The Fermi level less the substrate's valence edge.", "work_of_separation_J_per_m2": "The energy to part the interface into two relaxed slabs, with the film still strained.", "shortest_distance_across_A": "The shortest distance between an atom of the substrate and one of the film.", "interface_dipole_eV": "How far joining raises the film's levels against the substrate's, from where a common vacuum level puts them.", "standard_errors": "Rough allowances for tied endings, a field in a slab, charge in r²SCAN's bands or a semimetal's gap on the k-mesh. They aren't statistical, and leave out the method's own error."}, "search": ["the learned potential PET-MAD, with D3's dispersion, relaxed 32 placings of 2 pairs of endings, and has a work of separation of 1.46 J/m² for this one", "HfZrO₄ ends, before relaxing and in one cell of its face, in O, HfO at 0.7 Å, HfO at 1.1 Å, O₂ at 1.9 Å (the cut goes through a plane of O₂, and leaves it partly filled, with O)", "TaAs₂ ends, before relaxing and in one cell of its face, in As₂, Ta at 0.8 Å, Ta at 1.9 Å, As₂ at 2.6 Å", "HfZrO₄'s indices are on its ordered cell's axes, and its (101) is the (-101) face of its parent baddeleyite"], "other_endings": ["in the same DFT with HfZrO₄ ending in O, ZrO at 0.7 Å, ZrO at 1.1 Å, O₂ at 1.9 Å (the cut goes through a plane of O₂, and leaves it partly filled, with O), which ranks 0.06 J/m² behind: electron barrier 2.31 eV, hole barrier 3.06 eV, dipole +0.77 eV and work of separation 1.25 J/m², with a bare ionisation energy of 7.47 eV for HfZrO₄ and Ta–O nearest across (its joined cell's furthest atom, of O, moved 1.03 Å)", "another pair of endings ties with the first, in this ranking or in the potential's alone, so its values could have come first"], "bonding": "shortest distance across 2.04 Å (Ta–O, the film's atom first); contacts within 1.17 times their covalent radii and 0.7 Å of both atoms' shortest: Ta–O 2.9 per nm² at 2.04–2.06 Å, As–Hf 5.7 per nm² at 2.68–3.25 Å", "structure": {"cell_A": [[-5.193, 6.738, 0.0], [-5.195, -6.738, 0.0], [0.0, 0.0, 48.0]], "symbols": "O Zr O O Zr O O Hf O O Hf O O Zr O O Zr O O Hf O O Hf O O Zr O O Zr O O Hf O O Hf O O Zr O O Zr O O Hf O O Hf O O Zr O O Zr O O Hf O O Hf O O Zr O O Zr O O Hf O O Hf O O Zr O O Zr O O Hf O O Hf O O Zr O O Zr O O Hf O O Hf O O Zr O O Zr O O Hf O O Hf O O Zr O O Zr O O Hf O O Hf O As As Ta Ta As As As As Ta Ta As As As As Ta Ta As As As As Ta Ta As As As As Ta Ta As As As As Ta Ta As As As As Ta Ta As As As As Ta Ta As As As As Ta Ta As As", "substrate_atoms": 120, "positions_from_the_learned_potential_A": [[-5.54, -5.88, 7.29], [-5.31, -0.94, 8.24], [-6.37, -2.9, 8.22], [-3.9, 4.19, 8.43], [-5.04, 2.32, 8.62], [-4.18, 0.34, 9.28], [-6.83, -0.72, 9.47], [-7.58, -2.7, 9.91], [-6.47, -4.7, 10.12], [-3.78, 2.52, 10.45], [-2.75, 0.57, 10.66], [-8.6, -1.39, 11.19], [-6.03, -2.52, 11.38], [-5.36, -4.42, 12.05], [-1.21, 0.32, 12.2], [-3.87, 0.79, 12.45], [-4.93, 5.52, 12.55], [-4.28, 3.59, 13.22], [-6.88, -4.25, 13.41], [-2.34, 0.53, 14.03], [-6.5, -1.45, 14.17], [-8.99, -0.96, 14.43], [-7.96, -2.95, 14.58], [-3.41, 1.84, 15.19], [-0.83, 0.73, 15.38], [-5.37, -1.22, 16.02], [-6.43, -3.2, 16.16], [-3.88, 4.02, 16.41], [-4.94, 2.03, 16.55], [-4.29, 0.09, 17.19], [-6.9, -1.02, 17.38], [-7.55, -2.97, 17.99], [-6.51, -4.96, 18.14], [-3.81, 2.27, 18.4], [-2.78, 0.28, 18.54], [-8.62, -1.67, 19.16], [-6.03, -2.78, 19.35], [-5.39, -4.72, 19.99], [-1.25, 0.03, 20.13], [-3.9, 0.51, 20.38], [-4.95, 5.27, 20.51], [-4.3, 3.32, 21.16], [-1.72, 2.21, 21.35], [-2.37, 0.27, 21.96], [-6.52, -1.72, 22.12], [-9.01, -1.25, 22.37], [-2.79, 3.5, 22.51], [-3.46, 1.57, 23.13], [-0.84, 0.46, 23.29], [-5.39, -1.49, 23.97], [-6.45, -3.4, 24.12], [-3.87, 3.78, 24.41], [-4.96, 1.74, 24.58], [-9.49, -0.19, 25.08], [-6.77, -1.35, 25.57], [-7.67, -3.3, 25.96], [-1.39, 1.58, 25.95], [-3.83, 1.97, 26.28], [-2.68, 0.08, 26.4], [-8.7, -1.85, 27.23], [-5.54, 0.86, 7.29], [-5.31, 5.8, 8.24], [-6.37, 3.84, 8.22], [-3.9, -2.55, 8.43], [-5.04, -4.41, 8.62], [-9.37, 0.34, 9.28], [-1.63, -0.72, 9.47], [-2.38, -2.7, 9.91], [-6.47, 2.04, 10.12], [-3.79, -4.22, 10.45], [-7.94, 0.57, 10.66], [-3.41, -1.39, 11.19], [-6.02, 4.21, 11.38], [-5.36, 2.32, 12.05], [-6.4, 0.32, 12.2], [-9.06, 0.79, 12.45], [-4.93, -1.22, 12.55], [-4.28, -3.14, 13.22], [-6.88, 2.49, 13.41], [-7.53, 0.53, 14.03], [-1.31, -1.45, 14.17], [-3.8, -0.96, 14.43], [-2.76, -2.95, 14.58], [-8.61, 1.84, 15.19], [-6.02, 0.73, 15.38], [-5.37, 5.52, 16.02], [-6.43, 3.54, 16.16], [-3.88, -2.72, 16.41], [-4.94, -4.7, 16.55], [-9.48, 0.09, 17.19], [-1.7, -1.02, 17.38], [-2.35, -2.97, 17.99], [-6.51, 1.78, 18.14], [-3.81, -4.47, 18.4], [-7.97, 0.28, 18.54], [-3.43, -1.67, 19.16], [-6.03, 3.96, 19.35], [-5.39, 2.02, 19.99], [-6.44, 0.03, 20.13], [-9.09, 0.51, 20.38], [-4.95, -1.47, 20.51], [-4.3, -3.42, 21.16], [-6.91, 2.21, 21.35], [-7.56, 0.27, 21.97], [-1.34, -1.72, 22.09], [-3.84, -1.24, 22.39], [-2.79, -3.23, 22.5], [-8.63, 1.59, 23.14], [-6.1, 0.41, 23.42], [-5.4, 5.25, 23.91], [-6.4, 3.28, 24.07], [-3.88, -2.98, 24.39], [-5.0, -4.96, 24.54], [-4.23, -0.25, 25.17], [-1.72, -1.3, 25.24], [-7.59, 3.41, 25.84], [-6.56, 1.6, 26.02], [-3.82, -4.73, 26.29], [-7.98, 0.09, 26.33], [-2.51, -2.02, 27.41], [-7.37, 0.08, 40.71], [-7.37, 3.8, 40.53], [-3.91, -4.79, 39.84], [-2.17, -0.85, 38.8], [-3.9, -2.76, 38.19], [-7.36, 1.1, 37.95], [-2.17, -0.57, 36.08], [-3.9, -3.46, 35.86], [-7.36, 1.36, 35.26], [-3.9, -1.41, 34.16], [-7.36, 3.41, 33.55], [-9.1, 0.52, 33.36], [-3.89, -1.11, 31.49], [-7.39, 2.73, 31.21], [-9.13, 0.7, 30.66], [-2.24, -2.01, 29.45], [-4.03, -3.92, 29.12], [-7.26, 0.07, 28.87], [-0.44, 0.08, 40.71], [-5.64, -2.94, 40.53], [-2.18, 1.95, 39.84], [-5.63, -0.85, 38.8], [-7.37, -2.76, 38.19], [-5.63, -5.64, 37.95], [-5.63, -0.57, 36.08], [-7.36, -3.46, 35.86], [-5.63, -5.37, 35.26], [-7.36, -1.41, 34.16], [-5.63, -3.33, 33.55], [-2.16, 0.52, 33.31], [-7.36, -1.16, 31.49], [-5.64, -4.05, 31.24], [-2.16, 0.79, 30.56], [-5.65, -1.95, 29.67], [-7.18, -3.87, 28.77], [-0.45, -0.05, 28.66], [-3.9, 0.08, 40.71], [-3.9, 3.8, 40.53], [-5.64, 1.95, 39.84], [-9.1, -0.85, 38.8], [-5.63, 3.98, 38.19], [-3.9, 1.1, 37.95], [-9.09, -0.57, 36.08], [-5.63, 3.28, 35.86], [-3.9, 1.36, 35.26], [-5.63, 5.33, 34.16], [-3.9, 3.41, 33.55], [-5.63, 0.54, 33.35], [-5.66, 5.57, 31.38], [-3.87, 2.78, 31.12], [-5.61, 0.86, 30.69], [-3.81, 4.76, 29.24], [-5.58, 2.87, 28.96], [-4.03, -0.06, 28.77]], "relaxed_positions_A": [[-5.54, -5.88, 7.29], [-5.31, -0.94, 8.24], [-6.37, -2.9, 8.22], [-3.9, 4.19, 8.43], [-5.04, 2.32, 8.62], [-4.18, 0.34, 9.28], [-6.83, -0.72, 9.47], [-7.58, -2.7, 9.91], [-6.47, -4.7, 10.12], [-3.78, 2.52, 10.45], [-2.75, 0.57, 10.66], [-8.6, -1.39, 11.19], [-6.03, -2.52, 11.38], [-5.36, -4.42, 12.05], [-1.21, 0.32, 12.2], [-3.87, 0.79, 12.45], [-4.93, 5.52, 12.55], [-4.28, 3.59, 13.22], [-6.88, -4.25, 13.41], [-2.34, 0.53, 14.03], [-6.5, -1.45, 14.17], [-8.99, -0.96, 14.43], [-7.96, -2.95, 14.58], [-3.41, 1.84, 15.19], [-0.83, 0.73, 15.38], [-5.37, -1.22, 16.02], [-6.43, -3.2, 16.16], [-3.88, 4.02, 16.41], [-4.94, 2.03, 16.55], [-4.29, 0.09, 17.19], [-6.9, -1.02, 17.38], [-7.55, -2.97, 17.99], [-6.51, -4.96, 18.14], [-3.81, 2.27, 18.4], [-2.78, 0.28, 18.54], [-8.62, -1.67, 19.16], [-6.03, -2.78, 19.35], [-5.39, -4.72, 19.99], [-1.25, 0.03, 20.13], [-3.9, 0.51, 20.38], [-4.95, 5.27, 20.51], [-4.3, 3.32, 21.16], [-1.72, 2.21, 21.35], [-2.37, 0.27, 21.97], [-6.52, -1.72, 22.11], [-9.01, -1.25, 22.36], [-2.79, 3.5, 22.52], [-3.45, 1.57, 23.14], [-0.83, 0.46, 23.28], [-5.4, -1.49, 23.97], [-6.45, -3.4, 24.12], [-3.88, 3.77, 24.4], [-4.96, 1.74, 24.57], [-9.49, -0.2, 25.07], [-6.79, -1.34, 25.55], [-7.68, -3.3, 25.96], [-1.39, 1.57, 25.93], [-3.82, 1.96, 26.27], [-2.69, 0.08, 26.37], [-8.69, -1.85, 27.26], [-5.54, 0.86, 7.29], [-5.31, 5.8, 8.24], [-6.37, 3.84, 8.22], [-3.9, -2.55, 8.43], [-5.04, -4.41, 8.62], [-9.37, 0.34, 9.28], [-1.63, -0.72, 9.47], [-2.38, -2.7, 9.91], [-6.47, 2.04, 10.12], [-3.79, -4.22, 10.45], [-7.94, 0.57, 10.66], [-3.41, -1.39, 11.19], [-6.02, 4.21, 11.38], [-5.36, 2.32, 12.05], [-6.4, 0.32, 12.2], [-9.06, 0.79, 12.45], [-4.93, -1.22, 12.55], [-4.28, -3.14, 13.22], [-6.88, 2.49, 13.41], [-7.53, 0.53, 14.03], [-1.31, -1.45, 14.17], [-3.8, -0.96, 14.43], [-2.76, -2.95, 14.58], [-8.61, 1.84, 15.19], [-6.02, 0.73, 15.38], [-5.37, 5.52, 16.02], [-6.43, 3.54, 16.16], [-3.88, -2.72, 16.41], [-4.94, -4.7, 16.55], [-9.48, 0.09, 17.19], [-1.7, -1.02, 17.38], [-2.35, -2.97, 17.99], [-6.51, 1.78, 18.14], [-3.81, -4.47, 18.4], [-7.97, 0.28, 18.54], [-3.43, -1.67, 19.16], [-6.03, 3.96, 19.35], [-5.39, 2.02, 19.99], [-6.44, 0.03, 20.13], [-9.09, 0.51, 20.38], [-4.95, -1.47, 20.51], [-4.3, -3.42, 21.16], [-6.91, 2.21, 21.35], [-7.56, 0.27, 21.98], [-1.34, -1.73, 22.08], [-3.84, -1.24, 22.38], [-2.79, -3.23, 22.5], [-8.63, 1.58, 23.14], [-6.09, 0.41, 23.41], [-5.39, 5.25, 23.91], [-6.41, 3.28, 24.07], [-3.88, -2.99, 24.4], [-5.0, -4.96, 24.55], [-4.24, -0.26, 25.16], [-1.74, -1.3, 25.21], [-7.59, 3.41, 25.85], [-6.57, 1.6, 26.0], [-3.81, -4.73, 26.29], [-7.98, 0.09, 26.34], [-2.49, -1.98, 27.4], [-7.37, 0.04, 40.77], [-7.37, 3.76, 40.59], [-3.91, -4.82, 39.91], [-2.17, -0.88, 38.87], [-3.9, -2.79, 38.25], [-7.37, 1.07, 38.01], [-2.17, -0.61, 36.14], [-3.9, -3.49, 35.93], [-7.36, 1.33, 35.32], [-3.9, -1.45, 34.22], [-7.36, 3.37, 33.62], [-9.1, 0.5, 33.41], [-3.86, -1.14, 31.52], [-7.34, 2.73, 31.22], [-9.11, 0.68, 30.72], [-2.22, -2.01, 29.44], [-3.94, -3.95, 29.18], [-7.25, 0.05, 28.92], [-0.44, 0.04, 40.77], [-5.64, -2.98, 40.59], [-2.18, 1.91, 39.91], [-5.63, -0.88, 38.87], [-7.37, -2.79, 38.25], [-5.64, -5.67, 38.01], [-5.63, -0.61, 36.14], [-7.36, -3.49, 35.93], [-5.63, -5.41, 35.32], [-7.36, -1.45, 34.22], [-5.63, -3.37, 33.62], [-2.16, 0.48, 33.37], [-7.36, -1.17, 31.52], [-5.68, -4.05, 31.28], [-2.15, 0.76, 30.62], [-5.63, -1.96, 29.67], [-7.16, -3.87, 28.78], [-0.44, -0.02, 28.72], [-3.9, 0.04, 40.77], [-3.9, 3.76, 40.59], [-5.64, 1.91, 39.91], [-9.1, -0.88, 38.87], [-5.63, 3.94, 38.25], [-3.9, 1.07, 38.01], [-9.09, -0.61, 36.14], [-5.63, 3.25, 35.93], [-3.9, 1.33, 35.32], [-5.63, 5.29, 34.22], [-3.9, 3.37, 33.62], [-5.63, 0.5, 33.42], [-5.64, 5.55, 31.45], [-3.86, 2.76, 31.16], [-5.6, 0.81, 30.76], [-3.79, 4.75, 29.27], [-5.54, 2.79, 28.96], [-4.01, -0.05, 28.8]], "largest_force_eV_per_A": 0.061}, "notes_on_the_results": {"warnings": ["HfZrO₄'s bare levels, and so the dipole, are those of its partly filled plane, and may be far from a real surface's. So may the line-up, where the crystals hardly bond.", "TaAs₂ has few states at its Fermi level, which its faces, strain or doping can therefore move, and it's calculated without spin–orbit coupling."]}, "run_times": ["structure search with the learned potential PET-MAD and D3 (174 atoms): 371 s on 16 vCPUs (AMD EPYC).", "r²SCAN+rVV10 potentials and edges of a bulk crystal in our DFT code (12 atoms): 6 s on 16 vCPUs (AMD EPYC).", "HSE06 band edges of a bulk crystal in our DFT code (12 atoms): 9 s on 16 vCPUs (AMD EPYC).", "r²SCAN+rVV10 relaxation of a slab in our DFT code, 5 runs (54 to 174 atoms): 67 to 868 s each on 16 vCPUs (AMD EPYC, Intel Xeon).", "r²SCAN+rVV10 single point of a slab in our DFT code, 2 runs (174 atoms): 362 to 592 s each on 60 vCPUs (AMD EPYC, Intel Xeon).", "r²SCAN+rVV10 single point of a slab in our DFT code, 3 runs (54 to 120 atoms): 284 to 378 s each on 16 vCPUs (Intel Xeon)."]}